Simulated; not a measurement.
{"series": "Sb clusters on Cu(111)", "what_changes": "the number of atoms", "about": "These values are gathered from the members' own records, and the series may have further members that aren't given here. A pair of members is compared in the methods that have both. The methods disagree on it if two put it in opposite orders, each by more than any stated margin, and it's otherwise too close to tell if one is within that margin. Signs are counted likewise. A percentage is null where the mean size is within the margin. Agreement between methods doesn't show that they're right.", "quantities": [{"quantity": "binding of the last atom, against a lone adatom, in eV", "methods_and_checks": ["Slab DFT in our DFT code, on the lowest flat and heaped clusters that a search with learned potentials and DFT found. Each semilocal method relaxed those, and any hybrid's or VASP's values are single points. A positive binding is a gain. One that breaks or much stretches a bond of the slab counts as reacted, and is used only where no other was found, or where most clusters react. A cluster is heaped if an atom sits on top of others, or stands over 1.2 Å above one and clearly further from the slab, so an upright one counts. Any other is called flat, and can be tilted, puckered or even three-dimensional. Either may be a saddle. This method missed our own marks against measurements. In r²SCAN+rVV10, dimers' binding on metals had a median error of 47% (0.09 eV; always guessing the measured median gives 34%), too strong in 6 of 14, with the right sign in 10 of 11 changes over 0.1 eV. Lone atoms' binding, nearly all on metals, had a median error of 26% (0.53 eV; always guessing the measured median gives 15%), too strong in 21 of 26, with the right sign in 48 of 62 changes over 0.1 eV. Whether the flat cluster of six is the lower gave the observed wetting in 50 of 59 pairs, and wrongly said 'wets' in 9 and 'does not wet' in 0, while guessing that metals alone are wetted gets 50. No nitride, silica or passivated face was among these. The search can miss a form's lowest cluster, and the slab, its mesh or a sheet's cell can be too small. A search of twice the effort from another seed, on 25 random pairs whose surface mostly stays intact, ended over 0.1 eV lower for 8 of 129 structures and as much higher for 1 (by at most 1.2 eV, or 11% of that one's binding against free atoms). It found 6 forms that the first hadn't, and missed 3. With a denser mesh (and a metal one layer thicker) or a wider sheet, the binding per atom of 12 clusters of four against free atoms moved by at most 0.09 eV (2%). Heaped less flat moved by at most 0.11 eV (10% of its mean size), but for one case whose new search missed the lowest heap, by 2.0 eV."], "members": [{"member": "2 atoms", "r²SCAN+rVV10": 0.3, "RPBE": 0.27, "PBEsol": 0.36}, {"member": "3 atoms", "r²SCAN+rVV10": 0.45, "RPBE": 0.48, "PBEsol": 0.55}, {"member": "4 atoms", "r²SCAN+rVV10": 0.38, "RPBE": 0.28, "PBEsol": 0.41}], "agreement": {"margin": 0.05, "all methods": {"on_each_member's_sign": {"agree": 3, "disagree": 0}, "on_each_pair's_order": {"agree": 2, "disagree": 0, "too_close_to_tell": 1}}, "RPBE against r²SCAN+rVV10": {"on_each_member's_sign": {"agree": 3, "disagree": 0}, "on_each_pair's_order": {"agree": 2, "disagree": 0, "too_close_to_tell": 1}, "mean_difference": -0.0333, "mean_absolute_difference_as_percent_of_the_mean_size": 14.2, "mean_absolute_difference_in_changes_between_members_as_percent_of_their_mean_size": 86.7}, "PBEsol against r²SCAN+rVV10": {"on_each_member's_sign": {"agree": 3, "disagree": 0}, "on_each_pair's_order": {"agree": 2, "disagree": 0, "too_close_to_tell": 1}, "mean_difference": 0.0633, "mean_absolute_difference_as_percent_of_the_mean_size": 16.8, "mean_absolute_difference_in_changes_between_members_as_percent_of_their_mean_size": 46.7}}}]}